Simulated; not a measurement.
{"series": "Wet etching by H₂O₂ with HCl, as an oxidant, with 3 further water molecules: MH₃–M′H₃", "what_changes": "the elements M and M′", "about": "These values are gathered from the members' own records, and the series may have further members that aren't given here. A pair of members is compared in the methods that have both. The methods disagree on it if two put it in opposite orders, each by more than any stated margin, and it's otherwise too close to tell if one is within that margin. Signs are counted likewise. A percentage is null where the mean size is within the margin. Agreement between methods doesn't show that they're right.", "quantities": [{"quantity": "the free-energy barrier at 25 °C, in kJ/mol, as the largest rise from the separate reactants, their complex or an intermediate", "methods_and_checks": ["Each cluster is a free molecule, whose name gives the bond that breaks after a dash, or as atoms 1 and 2 of its SMILES, and one step's rate isn't a film's etch rate. The functionals' values are def2-TZVPD single points by PySCF 2.15.1, in SMD water unless another continuum is named, on B3LYP-D4's structures, which a learned potential proposed, and with B3LYP-D4's vibrations. Any CCSD(T) is Psi4 1.11's DLPNO, with MP2's correction to the basis limit and ωB97M-V's solvation. The separate reactants are the cluster alone, and the etchant with its waters, each at 1 mol/L but for water, which is pure. Every method's barrier is along the path whose top is the lowest found by ωB97M-V, though it may start from a minimum beside that path, and every method's highest free energy is on that same path, which needn't be the lowest by the other methods. These calculations missed their check against measurements. ωB97M-V's barriers are 13 kJ/mol (17%) off on average for molecules in water, and order 49 of 53 clearly different pairs rightly, but its differences are about as far off as the measured ones are large. Against films' etch rates it's 27 kJ/mol (30%) off for Si, Ge and their compounds, and 44 (54%) too low for metals' oxides. It orders only 24 of 35 clear pairs of films rightly, and wrongly makes nitride faster than silica in dilute HF, and Ge slower than Si in H₂O₂.", "In our oxidations by peroxides, ωB97M-V is on average 14 kJ/mol (about 12% of the barrier) above CCSD(T) at 100 highest saddles whose O–O is over 1.7 Å, by up to 49, but on average level with it at 292 shorter ones. So a barrier with a long O–O is probably too high, and its choice between two mechanisms with unlike O–O lengths is unreliable.", "The products' complex is the lowest oxidised form that was found, which may lie further steps beyond the last saddle.", "The etchant's parts start together, and the cost of bringing them together from a dilute bath is left out."], "members": [{"member": "SiH₃–SiH₃", "note": "Oxidation in several steps. Its zero leaves out the coming together of Cl⁻, H₃O⁺ and H₂O₂ from a dilute bath, whose free energy is +42 kJ/mol by ωB97M-V at 1 mol/L, from three waters round each. Its record lists a doubt.", "ωB97M-V": 134.4, "LC-ωPBE-D3(BJ)": 146.1, "CCSD(T)": 143.4, "ωB97M-V in C-PCM": 145.5}, {"member": "SiH₃–GeH₃", "note": "Oxidation in one step. Its zero leaves out the coming together of Cl⁻, H₃O⁺ and H₂O₂ from a dilute bath, whose free energy is +42 kJ/mol by ωB97M-V at 1 mol/L, from three waters round each.", "ωB97M-V": 131.1, "PBE0-D3(BJ)": 122.0, "r²SCAN-D4": 97.5, "LC-ωPBE-D3(BJ)": 147.6, "ωB97M-V in C-PCM": 132.9}, {"member": "GeH₃–SiH₃", "note": "Oxidation in one step. Its zero leaves out the coming together of Cl⁻, H₃O⁺ and H₂O₂ from a dilute bath, whose free energy is +42 kJ/mol by ωB97M-V at 1 mol/L, from three waters round each. Its record lists a doubt.", "ωB97M-V": 136.9, "PBE0-D3(BJ)": 130.2, "LC-ωPBE-D3(BJ)": 152.9, "ωB97M-V in C-PCM": 143.3}, {"member": "GeH₃–GeH₃", "note": "Oxidation in one step. Its zero leaves out the coming together of Cl⁻, H₃O⁺ and H₂O₂ from a dilute bath, whose free energy is +42 kJ/mol by ωB97M-V at 1 mol/L, from three waters round each.", "ωB97M-V": 152.8, "PBE0-D3(BJ)": 135.1, "r²SCAN-D4": 99.0, "LC-ωPBE-D3(BJ)": 180.0, "ωB97M-V in C-PCM": 151.8}]}, {"quantity": "the path's highest free energy above the separate reactants at 25 °C, in kJ/mol", "methods_and_checks": ["Each cluster is a free molecule, whose name gives the bond that breaks after a dash, or as atoms 1 and 2 of its SMILES, and one step's rate isn't a film's etch rate. The functionals' values are def2-TZVPD single points by PySCF 2.15.1, in SMD water unless another continuum is named, on B3LYP-D4's structures, which a learned potential proposed, and with B3LYP-D4's vibrations. Any CCSD(T) is Psi4 1.11's DLPNO, with MP2's correction to the basis limit and ωB97M-V's solvation. The separate reactants are the cluster alone, and the etchant with its waters, each at 1 mol/L but for water, which is pure. Every method's barrier is along the path whose top is the lowest found by ωB97M-V, though it may start from a minimum beside that path, and every method's highest free energy is on that same path, which needn't be the lowest by the other methods. These calculations missed their check against measurements. ωB97M-V's barriers are 13 kJ/mol (17%) off on average for molecules in water, and order 49 of 53 clearly different pairs rightly, but its differences are about as far off as the measured ones are large. Against films' etch rates it's 27 kJ/mol (30%) off for Si, Ge and their compounds, and 44 (54%) too low for metals' oxides. It orders only 24 of 35 clear pairs of films rightly, and wrongly makes nitride faster than silica in dilute HF, and Ge slower than Si in H₂O₂.", "In our oxidations by peroxides, ωB97M-V is on average 14 kJ/mol (about 12% of the barrier) above CCSD(T) at 100 highest saddles whose O–O is over 1.7 Å, by up to 49, but on average level with it at 292 shorter ones. So a barrier with a long O–O is probably too high, and its choice between two mechanisms with unlike O–O lengths is unreliable.", "The products' complex is the lowest oxidised form that was found, which may lie further steps beyond the last saddle.", "The etchant's parts start together, and the cost of bringing them together from a dilute bath is left out."], "members": [{"member": "SiH₃–SiH₃", "ωB97M-V": 134.4, "LC-ωPBE-D3(BJ)": 146.1, "CCSD(T)": 143.4, "ωB97M-V in C-PCM": 145.5}, {"member": "SiH₃–GeH₃", "ωB97M-V": 131.1, "PBE0-D3(BJ)": 122.0, "r²SCAN-D4": 97.5, "LC-ωPBE-D3(BJ)": 147.6, "ωB97M-V in C-PCM": 132.9}, {"member": "GeH₃–SiH₃", "ωB97M-V": 136.9, "PBE0-D3(BJ)": 130.2, "LC-ωPBE-D3(BJ)": 152.9, "ωB97M-V in C-PCM": 143.3}, {"member": "GeH₃–GeH₃", "ωB97M-V": 152.8, "PBE0-D3(BJ)": 135.1, "r²SCAN-D4": 99.0, "LC-ωPBE-D3(BJ)": 180.0, "ωB97M-V in C-PCM": 151.8}]}]}